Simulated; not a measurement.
{"series": "Pairs of a vacancy of Zn with a defect on a site of Zn in wurtzite ZnO, at the charge -2", "what_changes": "the partner", "about": "These values are gathered from the members' own records, and the series may have further members that aren't given here. A pair of members is compared in the methods that have both. The methods disagree on it if two put it in opposite orders, each by more than any stated margin, and it's otherwise too close to tell if one is within that margin. Signs are counted likewise. A percentage is null where the mean size is within the margin. Agreement between methods doesn't show that they're right.", "quantities": [{"quantity": "the relaxation volume with the Fermi level tied to the valence band's edge, in Å³", "methods_and_checks": ["Plane-wave PAW DFT, from supercells' stresses, with each method on its own lattice. Against measurements, and as a share of their mean size, HSE06 missed the volumes of 12 dopants in Si, Ge, GaAs and diamond by 20% on average, the pressure shifts of 16 levels in Si, Ge, GaAs and InP by 19%, and the traceless dipoles of 6 defects in Si and diamond by 26%, with every clear sign right. Most of those levels' shifts are largely the band's own. No other host was checked, and so no oxide or nitride."], "members": [{"member": "Ag on a site of Zn", "HSE06": 6.8, "DD-r²SCAN": 5.3, "r²SCAN": 3.7, "HSEsol": 5.3}, {"member": "Cu on a site of Zn", "HSE06": 1.8, "DD-r²SCAN": 1.0, "r²SCAN": -0.7}, {"member": "Li on a site of Zn", "HSE06": 0.2, "DD-r²SCAN": -0.6, "r²SCAN": -3.3}], "agreement": {"margin": 0.7, "all methods": {"on_each_member's_sign": {"agree": 1, "disagree": 0, "too_close_to_tell": 2}, "on_each_pair's_order": {"agree": 3, "disagree": 0}}, "DD-r²SCAN against HSE06": {"on_each_member's_sign": {"agree": 2, "disagree": 0, "too_close_to_tell": 1}, "on_each_pair's_order": {"agree": 3, "disagree": 0}, "mean_difference": -1.03, "mean_absolute_difference_as_percent_of_the_mean_size": 35.2, "mean_absolute_difference_in_changes_between_members_as_percent_of_their_mean_size": 10.6}, "r²SCAN against HSE06": {"on_each_member's_sign": {"agree": 1, "disagree": 0, "too_close_to_tell": 2}, "on_each_pair's_order": {"agree": 3, "disagree": 0}, "mean_difference": -3.03, "mean_absolute_difference_as_percent_of_the_mean_size": 103.4, "mean_absolute_difference_in_changes_between_members_as_percent_of_their_mean_size": 15.2}}}]}